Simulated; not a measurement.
{"formula": "Cs2YAgAt6", "space_group": "Fm-3m", "property": "orbital make-up of the electronic states", "method": {"name": "r²SCAN+rVV10, with Löwdin's projections of the states", "program": "our DFT code", "known_error": "In our tests on 61 crystals, our DFT code and VASP agreed within 0.05 eV on a centre and 1 point on a share nine times in ten, but another choice of orbitals often changes a share by 10 to 60% of itself, and typically moves a centre by 0.1 eV, or by 0.3 for an early metal's d and 0.7 for a metal's p."}, "notes": ["Our DFT code projects the states on free atoms' orbitals, made orthogonal by Löwdin's method, and our own script averages over energy, so counts and shares are approximate.", "A shell's centre is the mean energy of the middle 80% of its filled states, over all its element's atoms, and its marks are the means around their 10% and 90% points. Its count includes its share of the bonds, so a formally empty shell has one too.", "Energies are from the valence-band top, and states are counted down to −12 eV, or −17 for Cs 5p, Y 4d and At 6p. A shell may have gaps between its marks, so its centre is a mean and needn't be a level. Weight in a distant band can pull a mark far out, and the centre too.", "The shares of the highest filled and the lowest empty state are means over any states that are degenerate with them. Those within 0.3 eV can differ, since a flatter band nearby can outweigh that state.", "The empty d shell of Cs isn't projected on, so the other atoms' shares take in part of that weight.", "The d shell of Y is wide enough to take in part of the neighbours' states, so its weight in the filled states can be too high.", "These states are calculated without spin–orbit coupling, which would split At 6p and Cs 5p.", "The remaining notes are on the crystal's structure and ground state.", "Nearly all the compounds of At from which the hull is built are copies of like elements' compounds, so a missing competing phase is likelier than usual.", "Spin–orbit coupling, left out unless a result names it, is strong in At. In our r²SCAN tests it raised four astatides' formation energies by 0.2 eV per At atom, lowered KAtF₄'s by as much, and narrowed the astatides' gaps by up to 0.9 eV.", "The gap in r²SCAN+rVV10 is typically 20 to 30% too narrow, by our tests.", "With spin–orbit coupling a gap in r²SCAN+rVV10 is usually too narrow, so it needn't be nearer the real one than the gap without."], "caution": "Some of these results are doubtful; see the notes after them.", "structure": {"cell": {"a": 12.285}, "sites": [["Cs", "8c", 0.25, 0.25, 0.25], ["Y", "4a", 0, 0, 0], ["Ag", "4b", 0.5, 0.5, 0.5], ["At", "24e", 0.2516, 0, 0]], "relaxed_in": "r²SCAN+rVV10", "starting_structure": "a guess, made by putting other elements into another crystal's structure, with its cell estimated from like compounds, by learned potentials and a fit to DFT's volumes"}, "values": {"filled_shells": {"Cs 5p": {"electrons_per_atom": 6.0, "centre_eV": -8.0, "lower_mark_eV": -8.0, "upper_mark_eV": -8.0}, "Y 4d": {"electrons_per_atom": 1.8, "centre_eV": -2.12, "lower_mark_eV": -9.7, "upper_mark_eV": -0.7}, "Ag 4d": {"electrons_per_atom": 9.9, "centre_eV": -3.08, "lower_mark_eV": -3.7, "upper_mark_eV": -1.3}, "At 6p": {"electrons_per_atom": 5.5, "centre_eV": -1.39, "lower_mark_eV": -3.1, "upper_mark_eV": -0.3}}, "shares_within_0.3_eV_of_the_valence_band_top_percent": {"At 6p": 91, "Ag 4d": 6, "Y 4d": 1, "the rest": 1}, "shares_within_0.3_eV_of_the_conduction_band_bottom_percent": {"At 6p": 6, "Y 4d": 4, "the rest": 90}, "shares_of_the_highest_filled_state_percent": {"At 6p": 87, "Ag 4d": 12, "the rest": 1}, "shares_of_the_lowest_empty_state_percent": {"At 6p": 2, "the rest": 98}}, "ground_state": {"method": "r²SCAN+rVV10", "program": "our DFT code", "energy_above_hull_meV_per_atom": 34, "magnetic_order": "none"}, "notes_on_the_results": {"notes": ["The highest energy at which Cs 5p holds most of the states is −7.97 eV, and the next band begins 3.80 eV above that.", "The rest of the states lies in shells that aren't named, such as most elements' outer s, or in no orbital, as between the atoms. At the conduction-band bottom it is so large that the named shells are a poor description. Most metals' empty p shells aren't projected on, so their neighbours' counts and shares take in part of that weight."]}, "run_times": {"this_property": ["Our DFT code, r²SCAN+rVV10 single point with density of states (10 atoms, 4×4×4 k-mesh, 8×8×8 k-mesh for the density of states): 22 s on 16 vCPUs (Intel Xeon)."]}}